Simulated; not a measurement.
{"subject": "Segregation of Zn to the (11-22)[1-100] symmetric tilt boundary of Ru (hcp)", "series": ["Guests at the (11-22)[1-100] symmetric tilt boundary of Ru (hcp), in which the guest changes", "Zn at the grain boundaries of Ru (hcp), in which the boundary changes", "Zn at the (11-22)[1-100] symmetric tilt boundary of hcp metals, in which the host changes"], "method": "Plane-wave PAW r²SCAN, at a cutoff of 450 eV, with no spin–orbit coupling, zero-point energy or entropy. The periodic cell has 176 sites and one guest for every 0.95 nm² of the boundary, 10.1 Å from its images. Its size is fixed, and its second boundary, whose atoms are held, is 12.7 Å away. The learned potential PET-MAD proposed forms at the boundary from 19 starts. r²SCAN relaxed 4 of those forms, mostly the likeliest to be lowest. The perfect crystal, in a cell of 96 sites, was searched likewise. The starts had the guest both on sites and in holes, and an atom that it replaces goes to the perfect crystal. A guest beside a vacancy wasn't tried, and a large one may lie lower there. Relaxations ran to 0.015 eV/Å, looser than the program's default, on 4 k-points with a Gaussian smearing of 0.25 eV. Each energy is a single point on 25 k-points, at a smearing of 0.15 eV, with a search for lower electronic states, extrapolated to no smearing. In those the program solves a few k-points and interpolates to the rest, which isn't its default, and the search's trials take a coarser mesh. The other cells' meshes are about as dense. The other methods are such single points on r²SCAN's lowest structures, scaled to their own volume of Ru: PBEsol (360 eV, lengths × 0.9954) and RPBE (360 eV, lengths × 1.0116). Neighbours are an element's atoms up to 1.25 times as far as its nearest. A segregation energy is a form's energy less that of the guest's lowest form in the perfect crystal, so a negative one means that the boundary binds it. Whether the guest would dissolve or precipitate isn't tested.", "known_errors": "In our tests on 14 cases in metals, twice the area moved the lowest segregation energy by 0.04 eV on average (6% of the mean size, and at most 0.20 eV), and the change in the work of separation by 0.05 eV on average (5% of the mean size, and at most 0.39 eV). Harder searches on other potentials found a form over 0.05 eV lower, in the bulk or at the boundary, in none of 40 random cases, and on the faces in 1 of 40.", "lab_check": "This sort missed its lab check, of segregation energies in metals. Differences between guests' enthalpies in one metal were off by 0.43 eV, or 139% of their measured size. The median of three of our higher-energy boundaries stood for a polycrystal. Ours is the lowest site's energy at 0 K, while a measurement is made hot, and averages over many sites.", "clean_boundary": {"method": "r²SCAN", "crystal": "hcp", "disorientation_deg": 64.8, "energy_J_m2": 0.768, "excess_volume_A": 0.13, "work_of_separation_J_m2": 6.07, "roomiest_hole_radius_A": 2.03, "roomiest_hole_radius_in_the_bulk_A": 1.89, "repeat_in_coincidence_cells": 1, "found_by": "A search of 2,347 trials on interatomic potentials, ranked by the learned PET-MAD, varied the grains' slide, the boundary's number of atoms and its repeat, at the crystal's composition. r²SCAN relaxed the lowest candidates, and this is the lowest of those that ended soundly, or the simplest that ties with it."}, "in_the_perfect_crystal": [{"form": "in place of Ru", "r²SCAN": {"site_without_the_guest": {"neighbours": "12 Ru at a mean 2.67 Å", "Voronoi_volume_A3": 13.5}, "guest_to_neighbours_A": {"Ru": [2.67, 2.67, 2.67, 2.67, 2.67, 2.67, 2.72, 2.72, 2.72, 2.72, 2.72, 2.72]}, "guest_Voronoi_volume_A3": 13.8, "largest_move_of_the_host_A": 0.03, "guest_Bader_charge_e": 0.32}}], "at_the_boundary": [{"form": "in place of Ru, on the plane (the roomiest site)", "such_places_per_nm2": 8.46, "r²SCAN": {"site_without_the_guest": {"neighbours": "12 Ru at a mean 2.71 Å", "Voronoi_volume_A3": 14.2}, "guest_to_neighbours_A": {"Ru": [2.63, 2.71, 2.71, 2.73, 2.73, 2.73, 2.73, 2.73, 2.74, 2.75, 2.78, 2.78]}, "guest_Voronoi_volume_A3": 14.6, "largest_move_of_the_host_A": 0.04, "guest_Bader_charge_e": 0.32}}, {"form": "in place of Ru, 1.2 Å from the plane", "such_places_per_nm2": 16.92, "r²SCAN": {"site_without_the_guest": {"neighbours": "11 Ru at a mean 2.66 Å", "Voronoi_volume_A3": 13.8}, "guest_to_neighbours_A": {"Ru": [2.54, 2.62, 2.64, 2.65, 2.68, 2.68, 2.69, 2.69, 2.7, 2.75, 2.79]}, "guest_Voronoi_volume_A3": 14.1, "largest_move_of_the_host_A": 0.04, "guest_Bader_charge_e": 0.3}}, {"form": "in place of Ru, 3.5 Å from the plane (the tightest site)", "such_places_per_nm2": 16.92, "r²SCAN": {"site_without_the_guest": {"neighbours": "12 Ru at a mean 2.67 Å", "Voronoi_volume_A3": 13.4}, "guest_to_neighbours_A": {"Ru": [2.64, 2.65, 2.65, 2.67, 2.68, 2.68, 2.68, 2.69, 2.69, 2.72, 2.75, 2.76]}, "guest_Voronoi_volume_A3": 13.7, "largest_move_of_the_host_A": 0.04, "guest_Bader_charge_e": 0.32}}, {"form": "in place of Ru, 2.3 Å from the plane", "such_places_per_nm2": 16.92, "r²SCAN": {"site_without_the_guest": {"neighbours": "12 Ru at a mean 2.68 Å", "Voronoi_volume_A3": 13.6}, "guest_to_neighbours_A": {"Ru": [2.64, 2.67, 2.67, 2.68, 2.68, 2.69, 2.71, 2.72, 2.73, 2.74, 2.74, 2.75]}, "guest_Voronoi_volume_A3": 13.9, "largest_move_of_the_host_A": 0.05, "guest_Bader_charge_e": 0.31}}], "cohesion": {"method": "The cell is parted at the weakest cut that was found for the clean boundary (others may be as weak) by 13 Å of vacuum, with a dipole correction, and relaxed. The change in the work of separation is the guest's energy on the faces less that in its lowest form at the boundary (Rice and Wang's measure), so a positive one strengthens it and a negative one embrittles it. This is ideal brittle parting, with no plasticity, and it matters only as far as the guest gathers there. r²SCAN relaxed 2 of the potential's forms on the faces.", "lab_check": "This sort passed its lab check, of the sign of a guest's effect on cohesion in metals. Most of those measurements are loose, and the size of the change is unchecked.", "doubts": ["Some of these results are doubtful; see the notes after them."], "with_the_guest_in_its_lowest_form_on_or_just_under_either_face": {"form": "in place of Ru, in the outermost plane of a face", "r²SCAN": {"site_without_the_guest": {"neighbours": "7 Ru at a mean 2.61 Å"}, "guest_to_neighbours_A": {"Ru": [2.64, 2.65, 2.67, 2.68, 2.69, 2.7, 2.72]}, "largest_move_of_the_host_A": 0.06, "guest_Bader_charge_e": 0.18, "change_in_work_function_eV": -0.03, "segregation_energy_eV": -1.59}, "change_in_work_of_separation_eV_per_guest": {"r²SCAN": -1.23, "PBEsol": -1.32, "RPBE": -1.18}, "at_this_coverage": {"r²SCAN": {"J_m2": -0.21, "percent_of_the_clean_work": -3.4}}, "agreement": "The methods agree on the sign. In r²SCAN, PBEsol and RPBE it lowers the work of separation of the boundary. They span 0.14 eV, or 11% of the largest."}, "with_the_guest_left_where_that_cut_finds_it": "the same form", "notes_on_the_results": {"doubts": ["In r²SCAN, on the faces, the cell without the guest is magnetic, which may be an artefact."]}}, "structure": {"about": "The lowest form at the boundary, relaxed in r²SCAN, in Å, from the guest outwards. The boundary is normal to z.", "cell": [[9.367, 5.048, 0.0], [0.0, 10.095, 0.0], [0.0, 0.0, 25.381]], "atoms": "Zn 0.00 0.00 0.00; Ru -0.83 -2.50 0.00; Ru 1.52 1.86 1.25; Ru 1.52 1.86 -1.26; Ru -0.02 -1.39 2.34; Ru -0.02 -1.39 -2.34; Ru -0.83 2.60 0.00; Ru -0.84 1.16 -2.33; Ru -0.84 1.16 2.33; Ru 2.34 -0.68 -1.26; Ru 2.34 -0.68 1.26; Ru -2.39 -0.68 1.24; Ru -2.39 -0.68 -1.24; Ru 1.51 -3.20 1.25; Ru 1.51 -3.20 -1.25; Ru 1.52 0.42 3.50; Ru 1.53 0.42 -3.50; Ru -3.17 1.86 -1.25; Ru -3.17 1.86 1.25; Ru -0.02 3.65 2.31; Ru -0.02 3.65 -2.32; Ru 3.86 -2.47 0.00; Ru -0.83 -3.91 -2.33; Ru -0.83 -3.91 2.33; Ru 3.86 1.15 -2.32; Ru 3.86 1.15 2.32; Ru 3.86 2.59 0.00; Ru -3.16 -3.20 1.25; Ru -3.16 -3.20 -1.25; Ru 4.68 0.06 0.00; Ru 2.31 -2.10 -3.51; Ru 2.31 -2.10 3.51; Ru -0.81 -0.30 4.62; Ru -0.81 -0.30 -4.63; Ru -2.37 -2.10 3.51; Ru -2.37 -2.10 -3.51; Ru -3.16 0.42 -3.51; Ru -3.16 0.42 3.51; Ru -0.02 -4.99 0.00; Ru 2.32 4.38 -1.26; Ru 2.33 4.38 1.25; Ru 2.31 2.94 3.50; Ru 2.31 2.94 -3.51; Ru -0.03 2.22 4.63; Ru -0.03 2.22 -4.63; Ru -2.37 2.94 3.51; Ru -2.37 2.94 -3.51; Ru 4.66 -1.38 -2.31; Ru 4.66 -1.38 2.31; Ru -0.03 -2.82 4.61; Ru -0.04 -2.82 -4.61; Ru -4.68 -1.38 2.32; Ru 3.87 -0.30 4.62; Ru 3.87 -0.30 -4.63; Ru 1.53 -1.03 5.78; Ru 1.53 -1.03 -5.78; Ru -2.36 -5.71 1.25; Ru -2.36 -5.72 -1.25; Ru 4.68 3.67 -2.32; Ru 2.31 1.49 5.78; Ru 2.31 1.49 -5.78; Ru -2.37 1.49 5.79; Ru -2.38 1.49 -5.79; Ru -3.16 -4.64 -3.51; Ru -3.16 -4.64 3.51; Ru 1.52 5.46 3.50; Ru 1.52 5.46 -3.50; Ru -3.16 -1.04 -5.78; Ru -3.16 -1.04 5.78; Ru 4.66 5.12 0.00; Ru 4.65 2.22 -4.63; Ru 4.65 2.22 4.62; Ru -0.03 0.77 6.90; Ru -0.03 0.77 -6.91; Ru -0.81 -5.35 4.62; Ru -0.81 -5.35 -4.62; Ru -0.81 -1.75 6.90; Ru -0.81 -1.75 -6.91; Ru 2.31 -3.56 5.78; Ru 2.31 -3.56 -5.78; Ru -2.38 -3.56 5.78; Ru 1.52 4.01 5.78; Ru -2.38 -3.56 -5.79; Ru 1.52 4.01 -5.78; Ru 3.85 6.19 -2.32; Ru 3.85 6.19 2.32; Ru 3.87 4.75 4.62; Ru 3.87 4.75 -4.62; Ru -0.82 3.30 6.91; Ru -0.82 3.30 -6.91; Ru 3.87 -1.75 6.91; Ru 3.87 -1.75 -6.91; Ru -0.03 -4.27 6.91; Ru -0.03 -4.27 -6.91; Ru 4.65 0.77 6.91; Ru 4.65 0.77 -6.91; Ru 2.31 0.04 -8.07; Ru 2.31 0.04 8.07; Ru -2.38 0.04 8.07; Ru -2.38 0.04 -8.07; Ru 3.87 3.30 6.91; Ru 1.53 -2.49 8.06; Ru 3.87 3.30 -6.91; Ru 1.53 -2.49 -8.06; Ru 1.53 2.56 8.07; Ru 1.53 2.56 -8.07; Ru -3.16 -6.08 5.78; Ru -3.16 -6.08 -5.78; Ru -3.16 -2.48 -8.07; Ru -3.16 -2.49 8.07; Ru -3.16 2.56 8.07; Ru -3.16 2.56 -8.07; Ru -0.03 -0.68 9.18; Ru -0.03 -0.68 -9.19; Ru -0.82 1.84 9.18; Ru -0.82 1.84 -9.19; Ru -0.82 -3.20 9.18; Ru -0.82 -3.21 -9.18; Ru -2.38 -5.01 8.07; Ru -2.38 -5.01 -8.07; Ru 4.65 7.27 -4.63; Ru 4.65 7.27 4.62; Ru 2.31 5.09 -8.07; Ru 2.31 5.09 8.07; Ru 3.86 1.84 9.18; Ru 3.86 1.84 -9.18; Ru 4.65 5.82 6.91; Ru 4.65 5.82 -6.91; Ru -0.03 4.37 9.18; Ru -0.03 4.36 -9.19; Ru 4.65 -0.68 9.18; Ru 4.65 -0.68 -9.19; Ru 1.51 1.12 10.36; Ru 1.51 1.12 -10.37; Ru 2.32 -1.40 10.37; Ru 2.32 -1.40 -10.37; Ru -2.36 -1.40 10.37; Ru -2.36 -1.40 -10.37; Ru -3.18 1.12 10.36; Ru -3.18 1.12 -10.37; Ru 4.65 4.37 9.18; Ru 4.65 4.36 -9.19; Ru 1.51 -3.93 10.36; Ru 1.51 -3.93 -10.37; Ru 2.32 3.64 10.37; Ru 2.32 3.64 -10.37; Ru -2.36 3.64 10.37; Ru -2.36 3.64 -10.37; Ru -0.83 0.41 11.44; Ru -0.83 0.41 -11.44; Ru -3.18 -3.93 10.36; Ru -3.18 -3.93 -10.37; Ru -0.02 -2.11 11.44; Ru -0.02 -2.11 -11.44; Ru -0.02 2.93 11.44; Ru -0.02 2.93 -11.44; Ru 3.85 0.41 11.44; Ru 3.85 0.41 -11.44; Ru 3.86 6.89 9.18; Ru 3.86 6.89 -9.18; Ru -0.83 -4.64 11.44; Ru -0.83 -4.64 -11.44; Ru 4.66 -2.11 11.44; Ru 4.66 -2.11 -11.44; Ru 4.66 2.93 11.44; Ru 4.66 2.93 -11.44; Ru 1.51 -0.32 12.69; Ru -3.18 -0.32 12.69; Ru 2.32 2.20 12.69; Ru -2.36 2.20 12.69; Ru 2.32 -2.85 12.69; Ru -2.36 -2.85 12.69; Ru 3.85 5.46 11.44; Ru 3.85 5.46 -11.44; Ru 1.51 4.72 12.69; Ru -3.18 -5.37 12.69"}, "run_times": ["relaxations with the learned potential PET-MAD, which propose the guest's sites, 3 runs (96 to 176 atoms): 80 to 173 s each on 16 vCPUs (AMD EPYC, Intel Xeon).", "r²SCAN relaxation, 4 runs (96 to 176 atoms): 79 to 293 s each on 8 vCPUs (AMD EPYC).", "r²SCAN single point, with a search for lower electronic states, in the DFT code, 2 runs (96 atoms): 659 to 870 s each on 8 vCPUs (AMD EPYC).", "PBEsol stresses of the perfect crystal, for its lattice, in the DFT code (2 atoms): 13 s on 16 vCPUs (AMD EPYC).", "PBEsol single point, with a search for lower electronic states, in the DFT code, 2 runs (96 atoms): 295 to 427 s each on 8 vCPUs (AMD EPYC).", "RPBE stresses of the perfect crystal, for its lattice, in the DFT code (2 atoms): 13 s on 16 vCPUs (AMD EPYC).", "RPBE single point, with a search for lower electronic states, in the DFT code, 2 runs (96 atoms): 255 to 439 s each on 8 vCPUs (AMD EPYC).", "r²SCAN relaxation, 5 runs (176 atoms): 156 to 303 s each on 16 vCPUs (AMD EPYC).", "r²SCAN single point, with a search for lower electronic states, in the DFT code, 4 runs (176 to 177 atoms): 58 to 324 s each on one H200.", "r²SCAN single point, with a search for lower electronic states, in the DFT code, 4 runs (176 atoms): 1,342 to 2,197 s each on 16 vCPUs (AMD EPYC).", "PBEsol single point, with a search for lower electronic states, in the DFT code, 4 runs (176 atoms): 25 to 26 s each on one H200.", "RPBE single point, with a search for lower electronic states, in the DFT code, 4 runs (176 atoms): 26 to 35 s each on one H200.", "r²SCAN relaxation, in which at least one calculation stopped for want of memory: 288 s on 16 vCPUs (AMD EPYC).", "r²SCAN relaxation, 4 runs (176 to 177 atoms): 147 to 196 s each on one H200."]}